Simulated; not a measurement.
{"material": "Cmc2₁ Ag₅SbS₄(110) on R-3m GeSb₂Te₄(0001)", "family": "junctions of semiconductors and insulators", "design": {"substrate": "GeSb2Te4", "film": "Ag5SbS4", "fit": 1}, "method": "One abrupt interface between two stoichiometric slabs in vacuum, at 0 K, with the film strained to the substrate. Indices are on the axes of each space group's standard setting. Each crystal was relaxed beforehand in r²SCAN+rVV10 in VASP. The learned potential PET-MAD ranked its faces and endings, and with D3 chose the arrangement, and but for magnetic metals and some other magnets set the film's thinning and inner displacements and each slab's far face, which DFT holds as they are. r²SCAN+rVV10 in our DFT code (PAW, 480 eV, dipole correction) relaxed up to 6 Å on each side of the interface, and the same atoms of each slab alone, for up to three pairs of endings. The values are those of the pair with the highest work of separation less the cost of its two cuts, which is the potential's less what the bare slabs gain in DFT. Band edges are those of the unstrained bulk crystals in HSE06, plus any spin–orbit shift, lined up by the atoms' potentials in each slab's middle, and followed to the interface along any field there. The spin–orbit shifts of GeSb₂Te₄ are HSE06's own, on that build. They're how far the whole zone's edges move, against the mean potential, when the coupling is turned on. The spin–orbit shifts of Ag₅SbS₄ are from r²SCAN in VASP.", "check_against_measurements": {"summary": "The valence offsets were compared with published measurements on 103 pairs, whatever face was measured, and the conduction offsets on 40, many of them derived from measured gaps. They were 0.91 and 0.93 eV off (root mean square). Half of the valence offsets were within 0.38 eV, but 19 missed by over 1 eV, and the worst by 3.9 eV. Sorted afterwards, those with a face that is said to be made neutral by a partly filled plane, or with a warning of a field, did no better than predicting no change, and those with a gap of over 6 eV were about 1.2 eV off. The work and the dipole are unchecked. About a fifth of the library was added after this comparison: most of its magnets, ordered alloys and semimetals, every crystal of over 24 atoms, and those with Pr, Nd or a noble gas.", "properties": {"valence offset": {"bar": "missed, with a mean error in a change of 0.92 eV, against a bar of 0.35 and 1.76 for predicting no change", "least_change_taken_as_resolved": "0.95 eV"}, "conduction offset": {"bar": "missed, with a mean error in a change of 0.70 eV, against a bar of 0.35 and 1.42 for predicting no change", "least_change_taken_as_resolved": "0.95 eV"}}}, "known_limit": "Our DFT code often warns that a k-mesh, which is shifted off Γ, lacks the crystal's symmetry. For 107 bulk crystals with that warning, the HSE06 gaps were within 0.1 eV of VASP's. Its effect on the slabs is untested.", "warnings": ["GeSb₂Te₄ is a small ordered cell, which stands for a crystal whose mixed atoms are usually disordered. Its gap and band edges may differ from a random one's by a few tenths of an eV.", "Nothing tests how far the two crystals would react in time, or whether this interface could be grown. Other faces, endings or oxygen contents can give very different values."], "caution": "Some of these results are doubtful; see the notes after them.", "substrate": {"formula": "GeSb2Te4", "space_group": "R-3m", "lattice_lengths_A": [4.26, 4.26, 41.25], "face": "(0001)", "cells_in_the_ending": 1, "outer_planes_before_relaxing": "Te, Sb at 1.7 Å", "on_the_relaxed_bare_face": "each element's outermost atom lies at a depth of 0.0 Å for Te, 1.7 Å for Sb and 5.4 Å for Ge", "hse06_gap_eV": 0.12, "r2scan_rvv10_gap_without_spin_orbit_coupling_eV": 0.31, "spin_orbit_coupling_included": true, "bare_ionisation_energy_eV": 4.61, "bare_electron_affinity_eV": 4.49}, "film": {"formula": "Ag5SbS4", "space_group": "Cmc2_1", "lattice_lengths_A": [7.787, 12.319, 8.581], "face": "(110)", "cells_in_the_ending": 1, "outer_planes_before_relaxing": "Ag, S at 0.6 Å, S at 1.1 Å, Ag at 1.8 Å (the cut goes through a plane of Ag₂, and leaves it partly filled, with Ag)", "on_the_relaxed_bare_face": "each element's outermost atom lies at a depth of 0.0 Å for S, 0.2 Å for Ag and 2.4 Å for Sb", "note": "The lattice lengths are the unstrained crystal's, and the bare levels the strained film's.", "hse06_gap_eV": 1.48, "r2scan_rvv10_gap_without_spin_orbit_coupling_eV": 1.01, "spin_orbit_coupling_included": true, "bare_ionisation_energy_eV": 6.17, "bare_electron_affinity_eV": 4.69}, "fit": "1 cell of Ag₅SbS₄(110) on 4 of GeSb₂Te₄(0001), with [1-10] along [10-10], in 62.9 Å² and 136 atoms; the film is strained by +1.3% and −0.7% in the plane and −0.3% along its normal", "values": {"valence_offset_eV": -1.37, "conduction_offset_eV": -0.02, "work_of_separation_J_per_m2": 0.27, "shortest_distance_across_A": 2.93, "interface_dipole_eV": 0.18, "alignment": "between types I and II, as the two conduction edges are nearly level"}, "standard_errors": {"valence_offset_eV": 0.2, "conduction_offset_eV": 0.2, "interface_dipole_eV": 0.2}, "definitions": {"valence_offset_eV": "The film's valence edge less the substrate's.", "conduction_offset_eV": "The film's conduction edge less the substrate's.", "work_of_separation_J_per_m2": "The energy to part the interface into two relaxed slabs, with the film still strained.", "shortest_distance_across_A": "The shortest distance between an atom of the substrate and one of the film.", "interface_dipole_eV": "How far joining raises the film's levels against the substrate's, from where a common vacuum level puts them.", "standard_errors": "Rough allowances for tied endings, a field in a slab, charge in r²SCAN's bands or a semimetal's gap on the k-mesh. They aren't statistical, and leave out the method's own error."}, "search": ["the learned potential PET-MAD, with D3's dispersion, relaxed 32 placings, and has a work of separation of 0.28 J/m² for this one", "GeSb₂Te₄ ends, before relaxing and in one cell of its face, in Te, Sb at 1.7 Å", "Ag₅SbS₄ ends, before relaxing and in one cell of its face, in Ag, S at 0.6 Å, S at 1.1 Å, Ag at 1.8 Å (the cut goes through a plane of Ag₂, and leaves it partly filled, with Ag)"], "other_endings": [], "bonding": "shortest distance across 2.93 Å (Ag–Te, the film's atom first); contacts within 1.17 times their covalent radii and 0.7 Å of both atoms' shortest: Ag–Te 1.6 per nm² at 2.93 Å", "structure": {"cell_A": [[0.0, 7.378, 0.0], [-8.52, 0.0, 0.0], [0.0, 0.0, 67.2]], "symbols": "Te Sb Te Ge Te Sb Te Te Sb Te Ge Te Sb Te Te Sb Te Ge Te Sb Te Te Sb Te Ge Te Sb Te Te Sb Te Ge Te Sb Te Te Sb Te Ge Te Sb Te Te Sb Te Ge Te Sb Te Te Sb Te Ge Te Sb Te Ag S S Ag Ag Ag Sb Ag S S S S Ag Sb Ag Ag Ag Ag S S S S Ag Ag Ag Ag Sb Ag S S S S Ag Sb Ag Ag Ag Ag S S S S Ag Ag Ag Ag Sb Ag S S S S Ag Sb Ag Ag Ag Ag S S S S Ag Ag Ag Ag Sb Ag S S S S Ag Sb Ag Ag Ag S S Ag", "substrate_atoms": 56, "positions_from_the_learned_potential_A": [[-4.26, 2.46, 6.62], [-2.12, 1.23, 8.32], [-4.26, 0.0, 10.33], [-4.26, 2.46, 11.99], [-2.13, 1.23, 13.68], [-2.13, 3.69, 15.69], [-4.26, 2.46, 17.39], [-2.13, 1.23, 20.34], [-4.26, 0.0, 22.04], [-4.26, 2.46, 24.05], [-2.13, 1.23, 25.74], [-2.15, 3.7, 27.37], [-4.26, 2.43, 29.37], [-2.1, 1.25, 31.12], [-6.39, 6.15, 6.62], [-4.25, 4.92, 8.32], [-6.39, 3.69, 10.33], [-6.39, 6.15, 11.99], [-4.26, 4.92, 13.68], [-4.26, 7.38, 15.69], [-6.39, 6.15, 17.39], [-4.26, 4.92, 20.34], [-6.39, 3.69, 22.04], [-6.39, 6.15, 24.05], [-4.26, 4.92, 25.74], [-4.27, 7.37, 27.38], [-6.4, 6.16, 29.41], [-4.23, 4.88, 31.06], [-8.52, 2.46, 6.62], [-6.38, 1.23, 8.32], [-8.52, 0.0, 10.33], [-8.52, 2.46, 11.99], [-6.39, 1.23, 13.68], [-6.39, 3.69, 15.69], [-8.52, 2.46, 17.39], [-6.39, 1.23, 20.34], [-8.52, 0.0, 22.04], [-8.52, 2.46, 24.05], [-6.39, 1.23, 25.74], [-6.38, 3.69, 27.38], [-0.01, 2.45, 29.42], [-6.45, 1.24, 31.08], [-2.13, 6.15, 6.62], [-8.51, 4.92, 8.32], [-2.13, 3.69, 10.33], [-2.13, 6.15, 11.99], [-0.0, 4.92, 13.68], [-0.0, 7.38, 15.69], [-2.13, 6.15, 17.39], [-0.0, 4.92, 20.34], [-2.13, 3.69, 22.04], [-2.13, 6.15, 24.05], [-0.0, 4.92, 25.74], [-8.52, 0.01, 27.39], [-2.08, 6.16, 29.41], [-0.01, 4.94, 31.13], [-1.15, 4.25, 60.34], [-0.24, 2.07, 60.58], [-2.15, 6.37, 60.04], [-7.41, 3.01, 58.9], [-0.08, 7.22, 58.91], [-1.69, 2.15, 58.5], [-3.6, 5.87, 58.17], [-4.23, 2.34, 56.96], [-6.91, 7.34, 57.06], [-2.21, 4.22, 56.95], [-6.31, 3.59, 56.87], [-2.73, 0.38, 56.82], [-0.1, 5.53, 56.53], [-7.82, 1.89, 55.82], [-5.98, 5.65, 55.24], [-4.32, 0.58, 54.79], [-3.09, 3.91, 54.56], [-1.59, 6.9, 54.46], [-6.4, 1.64, 53.84], [-8.48, 5.09, 53.82], [-4.23, 5.76, 53.38], [-2.14, 1.83, 53.41], [-5.87, 3.94, 52.78], [-7.32, 6.97, 52.7], [-0.1, 2.81, 52.33], [-1.65, 5.31, 51.97], [-3.6, 1.5, 51.46], [-4.33, 5.36, 50.68], [-6.95, 3.16, 50.44], [-2.14, 7.25, 50.35], [-6.41, 6.75, 50.33], [-2.67, 3.45, 50.24], [-0.06, 1.23, 49.95], [-7.87, 5.11, 49.22], [-5.85, 1.31, 48.73], [-4.33, 3.79, 48.32], [-3.09, 7.08, 48.0], [-1.59, 2.68, 47.89], [-6.4, 4.81, 47.28], [-8.48, 0.87, 47.26], [-4.23, 1.54, 46.82], [-2.14, 4.99, 46.84], [-5.87, 7.11, 46.21], [-7.32, 2.75, 46.13], [-0.1, 5.97, 45.77], [-1.65, 1.09, 45.41], [-3.6, 4.67, 44.89], [-4.33, 1.15, 44.12], [-6.95, 6.33, 43.87], [-2.14, 3.04, 43.78], [-6.41, 2.54, 43.77], [-2.67, 6.62, 43.68], [-0.06, 4.4, 43.39], [-7.87, 0.9, 42.65], [-5.85, 4.48, 42.16], [-4.33, 6.95, 41.76], [-3.09, 2.87, 41.43], [-1.59, 5.85, 41.33], [-6.4, 0.6, 40.71], [-8.48, 4.04, 40.69], [-4.23, 4.71, 40.25], [-2.14, 0.78, 40.28], [-5.87, 2.9, 39.65], [-7.24, 5.88, 39.61], [-0.04, 1.8, 39.34], [-1.75, 4.06, 38.9], [-3.55, 0.49, 38.3], [-4.34, 4.25, 37.54], [-6.99, 2.0, 37.29], [-2.03, 6.15, 37.3], [-6.47, 5.54, 37.17], [-2.66, 2.41, 37.01], [-8.48, 0.04, 37.16], [-7.9, 3.9, 35.99], [-5.92, 0.2, 35.66], [-4.38, 2.59, 35.19], [-3.07, 6.65, 35.24], [-6.48, 3.44, 34.1], [-4.42, 0.36, 33.65], [-5.44, 5.55, 33.68]], "relaxed_positions_A": [[-4.26, 2.46, 6.62], [-2.12, 1.23, 8.32], [-4.26, 0.0, 10.33], [-4.26, 2.46, 11.99], [-2.13, 1.23, 13.68], [-2.13, 3.69, 15.69], [-4.26, 2.46, 17.39], [-2.13, 1.23, 20.34], [-4.26, 0.0, 22.04], [-4.26, 2.46, 24.05], [-2.13, 1.23, 25.74], [-2.14, 3.7, 27.41], [-4.26, 2.44, 29.38], [-2.1, 1.26, 31.13], [-6.39, 6.15, 6.62], [-4.25, 4.92, 8.32], [-6.39, 3.69, 10.33], [-6.39, 6.15, 11.99], [-4.26, 4.92, 13.68], [-4.26, 7.38, 15.69], [-6.39, 6.15, 17.39], [-4.26, 4.92, 20.34], [-6.39, 3.69, 22.04], [-6.39, 6.15, 24.05], [-4.26, 4.92, 25.74], [-4.27, 7.37, 27.42], [-6.39, 6.17, 29.42], [-4.22, 4.88, 31.09], [-8.52, 2.46, 6.62], [-6.38, 1.23, 8.32], [-8.52, 0.0, 10.33], [-8.52, 2.46, 11.99], [-6.39, 1.23, 13.68], [-6.39, 3.69, 15.69], [-8.52, 2.46, 17.39], [-6.39, 1.23, 20.34], [-8.52, 0.0, 22.04], [-8.52, 2.46, 24.05], [-6.39, 1.23, 25.74], [-6.38, 3.69, 27.41], [-0.0, 2.47, 29.44], [-6.43, 1.24, 31.11], [-2.13, 6.15, 6.62], [-8.51, 4.92, 8.32], [-2.13, 3.69, 10.33], [-2.13, 6.15, 11.99], [0.0, 4.92, 13.68], [0.0, 7.38, 15.69], [-2.13, 6.15, 17.39], [0.0, 4.92, 20.34], [-2.13, 3.69, 22.04], [-2.13, 6.15, 24.05], [0.0, 4.92, 25.74], [-8.52, 0.01, 27.44], [-2.07, 6.17, 29.42], [-0.0, 4.95, 31.16], [-1.18, 4.28, 60.38], [-0.26, 2.1, 60.61], [-2.18, 6.4, 60.08], [-7.43, 3.04, 58.94], [-0.1, 7.25, 58.94], [-1.72, 2.18, 58.54], [-3.62, 5.9, 58.21], [-4.25, 2.37, 57.0], [-6.94, 7.37, 57.1], [-2.24, 4.25, 56.99], [-6.33, 3.62, 56.91], [-2.75, 0.41, 56.86], [-0.13, 5.56, 56.57], [-7.85, 1.92, 55.86], [-6.0, 5.68, 55.27], [-4.34, 0.61, 54.82], [-3.12, 3.94, 54.6], [-1.62, 6.93, 54.5], [-6.43, 1.67, 53.88], [-8.5, 5.11, 53.86], [-4.26, 5.79, 53.42], [-2.17, 1.86, 53.45], [-5.89, 3.97, 52.82], [-7.34, 6.99, 52.73], [-0.13, 2.84, 52.37], [-1.68, 5.33, 52.01], [-3.63, 1.53, 51.49], [-4.36, 5.39, 50.72], [-6.98, 3.19, 50.47], [-2.16, 7.28, 50.38], [-6.44, 6.78, 50.37], [-2.7, 3.48, 50.28], [-0.08, 1.26, 49.99], [-7.9, 5.14, 49.26], [-5.88, 1.34, 48.77], [-4.36, 3.82, 48.36], [-3.12, 7.11, 48.04], [-1.62, 2.71, 47.93], [-6.43, 4.84, 47.32], [-8.5, 0.9, 47.29], [-4.26, 1.57, 46.86], [-2.17, 5.02, 46.88], [-5.89, 7.14, 46.25], [-7.34, 2.78, 46.17], [-0.13, 6.0, 45.81], [-1.68, 1.12, 45.45], [-3.63, 4.7, 44.93], [-4.36, 1.17, 44.16], [-6.98, 6.35, 43.91], [-2.16, 3.06, 43.82], [-6.44, 2.56, 43.81], [-2.7, 6.65, 43.71], [-0.08, 4.43, 43.42], [-7.9, 0.93, 42.69], [-5.88, 4.51, 42.2], [-4.36, 6.98, 41.8], [-3.12, 2.89, 41.47], [-1.62, 5.88, 41.37], [-6.43, 0.63, 40.75], [-8.5, 4.07, 40.73], [-4.26, 4.74, 40.29], [-2.17, 0.81, 40.32], [-5.89, 2.92, 39.69], [-7.23, 5.89, 39.64], [-0.08, 1.85, 39.35], [-1.82, 4.11, 38.96], [-3.56, 0.5, 38.32], [-4.37, 4.24, 37.48], [-6.99, 2.02, 37.33], [-2.0, 6.18, 37.35], [-6.49, 5.54, 37.21], [-2.66, 2.43, 37.08], [-8.45, 0.05, 37.21], [-7.9, 3.91, 36.0], [-5.94, 0.19, 35.68], [-4.39, 2.56, 35.2], [-3.09, 6.58, 35.29], [-6.48, 3.44, 34.12], [-4.39, 0.36, 33.72], [-5.4, 5.53, 33.69]], "largest_force_eV_per_A": 0.013}, "notes_on_the_results": {"warnings": ["Spin–orbit coupling may close or invert GeSb₂Te₄'s gap, so its edges may be out by a few tenths of an eV.", "Ag₅SbS₄'s bare levels, and so the dipole, are those of its partly filled plane, and may be far from a real surface's. So may the line-up, where the crystals hardly bond.", "In r²SCAN's narrower gaps the two crystals' bands overlap, so charge that passes between them may make the offsets too small.", "The comparison with measurements had no search of the whole zone, and took every spin–orbit shift from r²SCAN, so it doesn't test how the edges of GeSb₂Te₄ are found here."]}, "run_times": ["structure search with the learned potential PET-MAD and D3 (136 atoms): 318 s on 16 vCPUs (AMD EPYC).", "r²SCAN+rVV10 potentials and edges of a bulk crystal in our DFT code, 2 runs (7 to 20 atoms): 12 to 18 s each on 16 vCPUs (AMD EPYC, Intel Xeon).", "HSE06 band edges of a bulk crystal in our DFT code (7 atoms): 31 s on 16 vCPUs (AMD EPYC).", "HSE06 band edges of a bulk crystal in our DFT code (20 atoms): 11 s on 60 vCPUs (AMD EPYC).", "r²SCAN+rVV10 relaxation of a slab in our DFT code, 3 runs (56 to 136 atoms): 42 to 298 s each on 16 vCPUs (Intel Xeon).", "r²SCAN+rVV10 single point of a slab in our DFT code, 3 runs (56 to 136 atoms): 118 to 791 s each on 16 vCPUs (AMD EPYC, Intel Xeon).", "HSE06 band edges of GeSb₂Te₄, at listed points and over the zone, in our DFT code (7 atoms): 35 s on 16 vCPUs (Intel Xeon).", "HSE06 band edges of GeSb₂Te₄ over the zone, without and with spin–orbit coupling, each started from r²SCAN, in our DFT code (7 atoms): 131 s on 16 vCPUs (Intel Xeon).", "HSE06 band edges of Ag₅SbS₄, at listed points and over the zone, in our DFT code (20 atoms): 28 s on 16 vCPUs (AMD EPYC)."]}